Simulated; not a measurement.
{"property": "local vibrational modes of a defect", "host": "4H-SiC", "formula": "SiC", "defect": "Cl on a site of C paired with an interstitial O", "symbol": "Cl_C–O_i", "charge": "-1", "space_group_of_the_host": "P6_3mc", "series": ["Local modes of an interstitial O paired with another defect, in 4H-SiC", "Local modes of Cl_C–O_i in 4H-SiC, by charge", "Local modes of Cl_C–O_i(-1) across hosts"], "method": "Every value is calculated by DFT, and not measured, in the plane-wave PAW program VASP 6.6.1, and is in the meta-GGA r²SCAN unless it's under another method's name. The cell has 96 sites, on the lattice of r²SCAN in our DFT code, with one mean-value k-point, a cutoff of 500 eV and the PAW files C_GW_new, Cl_GW, O_GW_new and Si. Its charge has a uniform background, and its forces no correction for that. Each run began with a rough one in PBEsol, from neutral atoms, whose mismatch in charge can set off a BRMIX warning there. The form and spin that it starts from were the lowest at this charge in HSE06, in a search of many sites, shapes and spins in our DFT code, on an earlier build, in which this charge is stable for some Fermi levels. That leaves out states whose carrier spreads into the host's bands. Such a search misses a lower form in about 4% of cases. r²SCAN relaxed that start, and moved the light atom (O#1) by ±0.02 Å along three axes. The other force constants began as the perfect supercell's in r²SCAN, with guessed springs for new bonds. Those that a local mode needs were then calculated, by further moves along it, until at least 95% of it lay along calculated moves. That analysis is by our own code. To compare methods, the screened hybrid HSE06 and the GGAs PBEsol and RPBE were each set to relax the defect in that cell, and to move it there along the highest of those modes, up to three (only the highest of a degenerate set), allowing for a small change in their shape. All keep that one lattice. Each method's own would change its values. There is no dispersion term, spin–orbit coupling, temperature or zero-point expansion of the lattice.", "lab_check": "For modes of heavier atoms, r²SCAN passed a check against 45 measured lines in semiconductors, with none in an oxide. It found no mode for one. Its harmonic values of the rest were 2.0% off on average and 9% at worst, and its changes between defects in one host were 8% off, with the right sign in 269 of the 270 that were over 3%. HSE06 was about 2% off, and PBEsol and RPBE 3 to 4% too low. Over both H and heavier atoms, 45 isotope shifts were 4.6% off. Most of the measured lines were read in abstracts, reviews and tables, and no mode in a gap of the host's bands was among them.", "known_error": "In 95 defects in oxides, nitrides and other crystals with wide gaps, a cell of about twice this size changed local modes by 0.5% on average and 2.6% at most, but for one that relaxed otherwise. A 2×2×2 k-mesh changed those of about 120 defects by 0.2% on average and 3% at most. Harder PAW files at 950 eV changed 115 defects' modes by 0.5% on average and 7% at most. Moving every atom changed three defects' by at most 0.2%. A mode near a band's edge can count as local in one cell and not in another, and one can be missed if it's weakly localised, above all in a gap, or if it lies mostly on a displaced neighbour. Under 1,000 cm⁻¹ HSE06's values, which come from its forces, are now and then rough. ", "definitions": "A local mode here lies outside the perfect crystal's phonon bands (over 1% above their top, or in a gap and 2.5% clear of them), and has at least 30% of its kinetic energy on the light atoms and their neighbours. The defect's other atoms may have modes of their own, which are given apart, and only where they were calculated and lie over 2% above the bands. The point group is that of the atoms within about 3 Å of the defect, to 0.05 Å. Modes that it makes degenerate are given as one, at their mean, since the cell's shape and its k-points can split them, and can lower the point group too. Wavenumbers are harmonic unless they're called anharmonic, and are for each element's commonest isotope. Whether a mode shows in infrared absorption or Raman scattering isn't calculated. A light atom's force constants and own wavenumbers are with every other atom held, along its three principal axes, and aren't lines of a spectrum. Its quartiles are those of the wavenumbers among which its kinetic energy along that axis is shared once all atoms move. Inside the host's bands these are rough, since they rest mostly on the perfect crystal's force constants, and are no sharp lines. A small v is a vacancy.", "notes": ["In the search this charge was stable over less than 0.15 eV of Fermi levels in HSE06 and not stable in r²SCAN, so it may not occur in equilibrium.", "The partly guessed force constants suggest a further mode above the host's bands, on the defect's other atoms. It wasn't calculated, and may be false."], "structure_in_r²SCAN": {"shape": "One Cl lies 0.60 Å from a 4-fold site of C, with 4 Si at 2.08 to 2.56 Å and 1 O at 2.30 Å. One O lies between the sites, with 3 Si at 1.69 to 1.92 Å. Those two atoms are 2.30 Å apart. Of the host's other atoms, these have drawn together: Si–Si from 3.08 to 2.48 Å and Si–Si from 3.08 to 2.47 Å.", "point_group": "Cs", "atoms_Å": {"O#1": "0.000 0.000 0.000", "Si#2": "-0.485 1.623 -0.040", "Si#3": "1.169 -1.233 -0.051", "Si#4": "-1.651 -0.954 -0.183", "Si#5": "3.519 2.021 0.058", "Cl#6": "1.783 1.005 -1.048", "C#7": "-0.261 -2.125 -0.830", "C#8": "-1.969 0.832 -0.827"}, "largest_force_left_eV/Å": 0.006}, "electrons_in_r²SCAN": {"net_spin_μB": 0, "least_gap_within_one_spin_at_the_k_point_eV": 0.71, "energies_of_other_net_spins_above_it_unrelaxed_eV": {"2 μB": 0.61}}, "top_of_the_host's_phonon_bands_in_r²SCAN": "956 cm⁻¹, from the force constants of a perfect cell of 160 sites. Those lack the long-range field of the longest longitudinal optical waves, which may lie higher, or in a gap. Without that field a gap among the optical bands can also close, and a mode in it then isn't listed.", "local_modes": [{"r²SCAN_wavenumber_cm⁻¹": 1045, "degeneracy": 1, "lies": "9% above the host's phonon bands", "shares_of_its_kinetic_energy": {"O#1": 0.41, "C#8": 0.24, "C#7": 0.22, "Si#2": 0.03, "Si#3": 0.03}, "moves_for_a_longest_of_1": {"O#1": "0.51 -0.86 0.00", "Si#2": "0.01 0.20 0.01", "Si#3": "-0.16 0.09 -0.01", "C#7": "0.15 0.81 0.15", "C#8": "-0.82 0.29 -0.16"}, "changes_of_bonds_with_those_moves": {"O#1–Si#2": 1.16, "O#1–Si#3": -1.15}, "direction_of_O#1's_move": "90° from the c axis", "isotopes_in_r²SCAN": [{"change": "¹⁸O in place of ¹⁶O at O#1", "wavenumber_cm⁻¹": 1023, "shift_cm⁻¹": -21.7}], "by_method_cm⁻¹": {"r²SCAN": 1045, "HSE06": 1050, "PBEsol": 1016, "RPBE": 1021, "r²SCAN on a shifted 2×2×2 k-mesh": 1048}, "methods'_range_as_%_of_their_mean": 3.2}], "light_atoms_in_r²SCAN": [{"atom": "O#1", "neighbours_Å": {"Si#2": 1.694, "Si#3": 1.7, "Si#4": 1.916}, "principal_axes": [{"axis": "-0.50 0.86 0.00", "force_constant_eV/Å²": 44.6, "own_wavenumber_cm⁻¹": 871, "quartiles_cm⁻¹": [750, 900, 1040]}, {"axis": "0.86 0.50 -0.12", "force_constant_eV/Å²": 17.6, "own_wavenumber_cm⁻¹": 547, "quartiles_cm⁻¹": [280, 590, 630]}, {"axis": "0.11 0.06 0.99", "force_constant_eV/Å²": 9.03, "own_wavenumber_cm⁻¹": 392, "quartiles_cm⁻¹": [240, 330, 450]}]}], "bonds_by_method_Å": {"mean from O#1 to Si#2 and Si#3": {"r²SCAN": 1.697, "HSE06": 1.693, "PBEsol": 1.709, "RPBE": 1.71, "r²SCAN on a shifted 2×2×2 k-mesh": 1.697}}, "host_crystal": {"primitive_cell_Å": ["3.0779 0.0000 0.0000", "-1.5390 2.6655 0.0000", "0.0000 0.0000 10.0772"], "supercell_matrices": {"96 sites": [[4, 2, 0], [-2, 2, 0], [1, 2, 1]]}}, "run_times": ["r²SCAN relaxation, force constants and local modes, in VASP, in the small cell (97 atoms): 2,647 s on 16 vCPUs (AMD EPYC).", "HSE06 relaxation and displacements, in VASP, in the small cell (97 atoms): 673 s on 32 vCPUs (Intel Xeon).", "PBEsol relaxation and displacements, in VASP, in the small cell (97 atoms): 200 s on 16 vCPUs (AMD EPYC).", "RPBE relaxation and displacements, in VASP, in the small cell (97 atoms): 350 s on 16 vCPUs (AMD EPYC).", "r²SCAN relaxation and displacements, in VASP, in the small cell, on a 2×2×2 k-mesh (97 atoms): 1,352 s on 16 vCPUs (AMD EPYC).", "r²SCAN single point at another spin, in VASP, in the small cell (97 atoms): 151 s on 16 vCPUs (AMD EPYC)."]}